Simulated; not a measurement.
{"what": "One F atom of 25 eV hits bare Cu(111), along the normal, as an ion from a plasma would", "aimed_at": "point 1 of an evenly scattered sequence", "series": "Other records change one of the energy, the projectile, the angle, the aim and the surface.", "method": "Born–Oppenheimer dynamics on r²SCAN forces from plane-wave PAW DFT in VASP, at a cutoff of 400 eV, with the PAW files Cu and F_GW_new, the Γ point, Gaussian smearing of 0.2 eV and no dipole correction. Our script moved the atoms by velocity Verlet, with a varying time step. The slab was relaxed in r²SCAN, to forces of 0.03 eV/Å, and starts at rest, with no thermal or zero-point motion. The F arrives as a neutral atom with 25 eV far from the surface, and stands for an ion that has been neutralised on its way in. It starts 1.1 Å beyond a bond's length, without spin, which the metal would soon quench, and at the speed that gives the total energy of the spin-polarised atom far away. The atoms at the slab's back are on weak springs, with friction and a mass of at least 16 daltons, so that they take up the shock as a deep solid would. Atoms over 5.2 Å to the side of the first contact have a weaker friction, which takes up what would have spread sideways, unless the projectile has touched them or they're off their sites. Spin-polarised states are tried as atoms come loose, but only for H and for those with two or more unpaired electrons when free, and not always for fast ones, which can be taken out from 1 Å beyond a bond's length. If a trial's state is lower, and the atom or group that gains the moment is loose, that gets the difference back as motion, having been pulled back by too high a state. Otherwise the difference is lost. Whatever comes clear of the slab is taken out of the cell, and its energy is corrected for the rest of its way by calculating it and the slab apart. The run ends 60 fs after the last atom had 1 eV or was on its way out, or at a limit of time or steps. It goes on for up to 510 fs after the hardest collision while a halogen, or a projectile heavier than He, is driven in and most of the energy is potential, since it may then rebound. This one first stopped at 147 fs, and was continued in case a displaced atom had been slow only at its turning point. If a bond has changed, an atom other than H is over 2 Å from its place, or the slab has gained or lost an atom, it's then relaxed with its back held, which is a sudden quench.", "surface": "The slab was cut from the bulk crystal, with 5 atomic layers. The lowest 2 are held at the bulk's places. For this impact it was repeated sideways, to 2.58 times the area. The cell is Cu₁₅₅, over 170 Å², and 8.2 Å thick. Here only 31 atoms count as its back, and the rest are free.", "known_errors": "This is one trajectory, and no yield or mean. The first collision changes smoothly with the aim and the energy, but what leaves and what damage stays can change wholly with a shift of a few tenths of an Å, as a real surface's vibrations would bring. The surface is undamaged, where one under a plasma is soon disordered. The electrons stay in their ground state, so an ion's neutralisation energy and any heating of the electrons are left out. Along the part of its path that lies no more than 1 Å outside the slab, Lindhard and Scharff's formula puts the projectile's loss to them at 1.5 eV (6% of its energy), which is only a rough guide for so slow an atom. The usual cells' sizes and frictions were tested with the learned potential NEP89 and a ZBL repulsion, on 780 impacts of Ar at 25 to 75 eV on 13 surfaces, against cells of about 800 to 1,500 atoms, which for the amorphous ones were wider but no deeper. The projectile's fate was the same in 97%, and the energy that it kept differed by a mean 0.4% of the impact's. Where either cell lost an atom off its top, both lost as many in about 70%. The counts of broken bonds differed by 28% of their mean. This sort of impact hasn't been checked against measurements.", "depths": "Depths count down from the host's top, which is the highest atom of its own elements in the slab at rest, outside any loose molecule, and are negative above that. Bonds are judged by distance.", "first_atoms_near_the_line_of_flight_in_r²SCAN": [{"atom": "Cu", "depth_Å": 0.0, "off_the_line_by_Å": 0.71, "bonded_to": "9 Cu", "its_shortest_bond_Å": 2.51, "Bader_charge_e": -0.03}, {"atom": "Cu", "depth_Å": 0.0, "off_the_line_by_Å": 1.9, "bonded_to": "9 Cu", "its_shortest_bond_Å": 2.51, "Bader_charge_e": -0.03}, {"atom": "Cu", "depth_Å": 0.0, "off_the_line_by_Å": 1.96, "bonded_to": "9 Cu", "its_shortest_bond_Å": 2.51, "Bader_charge_e": -0.03}, {"atom": "Cu", "depth_Å": 2.08, "off_the_line_by_Å": 0.74, "bonded_to": "12 Cu", "its_shortest_bond_Å": 2.51, "Bader_charge_e": 0.03}], "outcome_in_r²SCAN": "The F is reflected, and keeps 7.26 eV (29.0% of its energy). Nothing else leaves within 524 fs. No bond is left broken or new.", "the_trajectory_in_r²SCAN": {"fs": 524, "steps": 179, "the_projectile's_greatest_depth_Å": -0.52, "its_closest_approaches_Å": {"Cu": 1.17}, "what_came_clear": [{"what": "F", "through": "the top", "clear_after_fs": 83, "kinetic_energy_far_away_eV": 7.26, "degrees_from_the_normal": 73, "turned_by_degrees": 107, "cost_of_the_rest_of_its_way_when_taken_out_eV": 0.96}], "greatest_kinetic_energy_of_one_of_the_slab's_atoms_eV": {"Cu": {"in_the_trajectory": 10.11, "from_a_head-on_collision_of_two_free_atoms": 17.72}}, "where_the_energy_is_at_the_end_eV": {"the_motion_of_all_that_left": 7.26, "the_motion_of_all_that_stayed": 4.04, "potential_energy": 4.18, "taken_up_by_friction": 9.65, "lost_by_the_total's_error": -0.14}, "some_steps": {"columns": ["fs", "the projectile's depth, Å", "its kinetic energy, eV", "its nearest atom, Å", "the slab's kinetic energy, eV", "the potential energy, eV"], "rows": [[0.5, -2.76, 26.96, "Cu 2.85", 0.0, -1.97], [4.3, -2.13, 28.15, "Cu 2.25", 0.0, -3.18], [8.0, -1.5, 28.13, "Cu 1.66", 0.0, -3.27], [12.1, -0.89, 14.13, "Cu 1.19", 1.13, 9.67], [12.8, -0.81, 11.5, "Cu 1.17", 2.29, 11.19], [17.7, -0.57, 14.9, "Cu 1.61", 9.93, -0.08], [23.3, -0.53, 9.13, "Cu 1.42", 11.55, 4.14], [29.8, -0.78, 10.47, "Cu 1.62", 13.33, 0.97], [41.6, -1.54, 11.06, "Cu 1.84", 10.39, 3.32], [53.7, -2.32, 10.11, "Cu 2.36", 8.87, 5.85], [66.5, -3.0, 8.94, "Cu 3.19", 8.12, 7.78], [80.0, -3.6, 8.28, "Cu 3.71", 7.29, 9.09], [123.2, null, null, null, 4.72, 11.49], [499.8, null, null, null, 4.13, 4.42]]}}, "the_hardest_collision": {"about": "The step with the greatest force on the projectile, before anything had left. Its potential energy counts from the slab at rest and the projectile far away, and is a single point in each method on r²SCAN's structures. ", "fs": 12.8, "depth_Å": -0.81, "nearest_atom": "Cu", "distance_Å": 1.17, "r²SCAN_force_eV_per_Å": 73.0, "the_projectile's_kinetic_energy_eV": 11.5, "potential_energy_eV": {"r²SCAN": 11.19, "r²SCAN+rVV10": 11.08, "PBEsol": 10.47, "RPBE": 12.06}, "the_methods'_spread": "1.59 eV, which is 6% of the impact's energy"}, "tests": [{"test": "The whole impact again in PBEsol, on the slab relaxed in that at the same lattice", "note": "This one first stopped at 146 fs, and was continued in case a displaced atom had been slow only at its turning point.", "outcome": "The F is reflected, and keeps 6.31 eV (25.2% of its energy). Nothing else leaves within 529 fs. No bond is left broken or new.", "the_projectile's_greatest_depth_Å": -0.48, "the_fastest_recoil_eV": 9.98}, {"test": "The whole impact again in RPBE, on the slab relaxed in that at the same lattice", "note": "This one first stopped at 149 fs, and was continued in case a displaced atom had been slow only at its turning point.", "outcome": "The F is reflected, and keeps 7.01 eV (28.0% of its energy). Nothing else leaves within 525 fs. No bond is left broken or new.", "the_projectile's_greatest_depth_Å": -0.52, "the_fastest_recoil_eV": 10.07}], "starting_structure": {"about": "36 atoms at and beneath the first contact, relaxed in r²SCAN. All places are in Cartesian Å, with x and y from the aim, and z from the host's top. The line of flight crosses x = y = 0 at z = 2.00.", "cell": [[13.081, 5.035, 0.0], [-10.901, 8.811, 0.0], [0.0, 0.0, 22.2]], "atoms": ["Cu -0.71 -0.04 0.00", "Cu 1.46 1.22 0.00", "Cu 1.47 -1.31 0.00", "Cu -0.72 2.47 0.00", "Cu -0.72 -2.56 0.00", "Cu -2.90 1.22 0.00", "Cu -2.89 -1.30 0.00", "Cu 3.65 -0.04 0.00", "Cu 1.47 3.74 0.00", "Cu 1.47 -3.82 0.00", "Cu 3.65 2.48 0.00", "Cu 3.65 -2.56 0.00", "Cu -2.90 3.74 0.00", "Cu -2.89 -3.82 0.00", "Cu -0.71 4.99 0.00", "Cu -5.08 -0.04 0.00", "Cu -0.71 -5.07 0.00", "Cu 0.74 -0.04 -2.08", "Cu -1.44 1.22 -2.08", "Cu -1.44 -1.30 -2.08", "Cu 0.74 2.48 -2.08", "Cu 0.74 -2.56 -2.08", "Cu 2.92 1.22 -2.08", "Cu 2.92 -1.30 -2.08", "Cu -3.61 -0.04 -2.08", "Cu -1.44 3.74 -2.08", "Cu -1.44 -3.82 -2.08", "Cu -3.62 2.47 -2.08", "Cu -3.63 -2.56 -2.08", "Cu 2.92 3.74 -2.08", "Cu 0.01 1.22 -4.16", "Cu 0.01 -1.30 -4.15", "Cu -2.17 -0.04 -4.16", "Cu 2.20 -0.04 -4.16", "Cu -2.16 2.48 -4.16", "Cu 2.19 2.48 -4.15"]}, "run_times": ["r²SCAN relaxation in VASP (155 atoms): 2,697 s on 32 vCPUs (Intel Xeon).", "single points of a free atom or molecule in VASP, in several spin states (r²SCAN) (1 atoms): 80 s on 16 vCPUs (AMD EPYC).", "a leg of a r²SCAN trajectory in VASP, 4 runs (156 atoms): 10,112 to 12,285 s each on 32 vCPUs (AMD EPYC, Intel Xeon).", "r²SCAN relaxation in VASP, after an impact (155 atoms): 6,233 s on 32 vCPUs (AMD EPYC).", "single points in VASP (r²SCAN, r²SCAN+rVV10, PBEsol, RPBE), 2 runs (155 to 156 atoms): 1,386 to 1,545 s each on 32 vCPUs (AMD EPYC).", "single points of a free atom or molecule in VASP, in several spin states (r²SCAN, r²SCAN+rVV10, PBEsol, RPBE) (1 atoms): 267 s on 16 vCPUs (AMD EPYC).", "r²SCAN single point in VASP, with Bader's charges by critic2 (155 atoms): 992 s on 32 vCPUs (Intel Xeon).", "PBEsol relaxation in VASP (155 atoms): 2,630 s on 32 vCPUs (AMD EPYC).", "single points of a free atom or molecule in VASP, in several spin states (PBEsol) (1 atoms): 20 s on 16 vCPUs (AMD EPYC).", "a leg of a PBEsol trajectory in VASP, 3 runs (156 atoms): 4,942 to 12,189 s each on 32 vCPUs (AMD EPYC, Intel Xeon).", "PBEsol relaxation in VASP, after an impact (155 atoms): 1,439 s on 32 vCPUs (AMD EPYC).", "RPBE relaxation in VASP (155 atoms): 4,296 s on 32 vCPUs (AMD EPYC).", "single points of a free atom or molecule in VASP, in several spin states (RPBE) (1 atoms): 44 s on 16 vCPUs (AMD EPYC).", "a leg of a RPBE trajectory in VASP, 2 runs (156 atoms): 8,267 to 11,578 s each on 32 vCPUs (AMD EPYC).", "RPBE relaxation in VASP, after an impact (155 atoms): 3,341 s on 32 vCPUs (AMD EPYC)."]}